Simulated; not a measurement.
{"series": "The slip by 1/3[1 -1 0 0] on (0 0 0 1), in the glide set in wurtzite BeO, by biaxial strain", "what_changes": "the biaxial strain", "about": "These values are gathered from the members' own records, and the series may have further members that aren't given here. A pair of members is compared in the methods that have both. The methods disagree on it if two put it in opposite orders, each by more than any stated margin, and it's otherwise too close to tell if one is within that margin. Signs are counted likewise. A percentage is null where the mean size is within the margin. Agreement between methods doesn't show that they're right.", "quantities": [{"quantity": "the highest energy on the straight path, in mJ/m²", "methods_and_checks": [{"for": ["−2% of biaxial strain", "+2% of biaxial strain"], "about": "r²SCAN relaxed a member in the DFT code, with plane waves and PAW, and any other functional is a single point on that structure, scaled to its own volume but for HSE06 and TASK. The strain lies in the fault's plane, and the crystal is free along the normal. The energy of slip hasn't been checked against measurements. The effect of strain or of carriers hasn't been checked against measurements."}, {"for": ["none"], "about": "r²SCAN relaxed a member in the DFT code, with plane waves and PAW, and any other functional is a single point on that structure, scaled to its own volume but for HSE06 and TASK. The energy of slip hasn't been checked against measurements."}], "members": [{"member": "−2% of biaxial strain", "r2SCAN": 2008.0, "HSE06": 2000.0, "PBEsol": 1970.0, "LDA": 2127.0}, {"member": "none", "r2SCAN": 1735.0, "HSE06": 1725.0, "PBEsol": 1718.0, "LDA": 1863.0}, {"member": "+2% of biaxial strain", "r2SCAN": 1476.0, "HSE06": 1465.0, "PBEsol": 1478.0, "LDA": 1610.0}], "agreement": {"margin": 5.0, "all methods": {"on_each_member's_sign": {"agree": 3, "disagree": 0}, "on_each_pair's_order": {"agree": 3, "disagree": 0}}, "HSE06 against r2SCAN": {"on_each_member's_sign": {"agree": 3, "disagree": 0}, "on_each_pair's_order": {"agree": 3, "disagree": 0}, "mean_difference": -9.67, "mean_absolute_difference_as_percent_of_the_mean_size": 0.6, "mean_absolute_difference_in_changes_between_members_as_percent_of_their_mean_size": 0.6}, "PBEsol against r2SCAN": {"on_each_member's_sign": {"agree": 3, "disagree": 0}, "on_each_pair's_order": {"agree": 3, "disagree": 0}, "mean_difference": -17.7, "mean_absolute_difference_as_percent_of_the_mean_size": 1.1, "mean_absolute_difference_in_changes_between_members_as_percent_of_their_mean_size": 7.5}, "LDA against r2SCAN": {"on_each_member's_sign": {"agree": 3, "disagree": 0}, "on_each_pair's_order": {"agree": 3, "disagree": 0}, "mean_difference": 127.0, "mean_absolute_difference_as_percent_of_the_mean_size": 7.3, "mean_absolute_difference_in_changes_between_members_as_percent_of_their_mean_size": 2.8}}}]}